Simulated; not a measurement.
{"formula": "La(SO4)(OH)", "space_group": "P2_1/c", "property": "effective masses", "method": {"name": "r²SCAN without spin–orbit coupling or phonons, as the bare bands' conductivity masses, averaged over each edge's carriers at 300 K", "program": "The DFT code and BoltzTraP2 26.3.1"}, "notes": ["A carrier's mass is the harmonic mean over directions.", "The distance to the next band is the least at one k-point, among the states within 0.1 eV of the edge.", "A density-of-states mass gives the effective density of states at 300 K, and can lie under the conductivity mass where a band isn't parabolic.", "Values are capped at 50 mₑ. A heavier mass is only rough, and the interpolation's noise can make it far too light.", "Coordinates of k are in the reciprocal axes of the conventional cell.", "The remaining notes are on the crystal's structure and ground state.", "The gap in r²SCAN is typically 20 to 30% too narrow, by our tests."], "caution": "Some of these results are doubtful; see the notes after them.", "values": {"electron_mass_mₑ": "over 50", "electron_masses_by_direction_mₑ": {"at 2° from the normal to the bc plane": "over 50", "at 2° from c": "over 50", "along b": "over 50"}, "electron_density_of_states_mass_mₑ": 37, "effective_density_of_conduction_states_at_300_K_per_cm3": 5.6e+21, "conduction_bottom_at": "Γ", "distance_to_the_next_conduction_band_eV": 0.0, "hole_mass_mₑ": 2.8, "hole_masses_by_direction_mₑ": {"at 15° from c": 1.3, "at 15° from the normal to the bc plane": 3.6, "along b": "over 50"}, "hole_density_of_states_mass_mₑ": 5.6, "effective_density_of_valence_states_at_300_K_per_cm3": 3.3e+20, "valence_top_at": "zone-boundary point k = (0.5, 0.5, −0.5)", "distance_to_the_next_valence_band_eV": 0.0}, "structure": {"cell": {"a": 4.555, "b": 12.678, "c": 7.185, "beta": 111.21}, "sites": [["La", "4e", 0.1601, 0.0666, 0.3018], ["H", "4e", 0.2101, 0.6537, 0.968], ["S", "4e", 0.4004, 0.144, 0.8858], ["O", "4e", 0.1958, 0.0696, 0.9483], ["O", "4e", 0.225, 0.2424, 0.8151], ["O", "4e", 0.2364, 0.5865, 0.037], ["O", "4e", 0.3119, 0.665, 0.4427], ["O", "4e", 0.4677, 0.094, 0.7198]], "relaxed_in": "r²SCAN", "starting_structure": "a guess, made by putting other elements into another crystal's structure, and relaxing or resizing it with learned potentials"}, "ground_state": {"method": "r²SCAN", "program": "dft", "energy_above_hull_meV_per_atom": 0, "magnetic_order": "none"}, "notes_on_the_results": {"notes": ["Electrons, whose edge lies at Γ: 72 mₑ at 2° from the normal to the bc plane, 160 at 2° from c and 580 along b, with a harmonic mean of 140. Their density-of-states mass, with all bands and valleys, is 36.6 mₑ. At the edge's own wavevector, the next band lies 0.01 eV higher. Among the states within 0.1 eV of the edge, that vertical distance falls to zero.", "Holes, whose edge lies at the zone-boundary point k = (0.5, 0.5, −0.5): 1.27 mₑ at 15° from c, 3.62 at 15° from the normal to the bc plane and 100 along b, with a harmonic mean of 2.80. Their density-of-states mass, with all bands and valleys, is 5.63 mₑ. Two bands meet at the edge, to within 5 meV."], "on_the_method": {"known_error": "We have no test on bands as narrow as its electrons', whose masses depend strongly on the functional, and whose real carriers often hop as small polarons, while in our tests the holes' masses of nine semiconductors were 13% off HSE06's."}}, "run_times": {"this_property": ["r²SCAN single point with band energies, 5 runs (32 atoms, 24 k-points): from 19 s (bands at 54 k-points) to 53 s (bands at 247 k-points) on 16 vCPUs (Intel Xeon), summing to 3.3 min.", "r²SCAN single point with band energies (32 atoms, 24 k-points, bands at 2 k-points): 21 s on 4 vCPUs (Intel Xeon).", "BoltzTraP2, band interpolation and Boltzmann transport (32 atoms, 39 bands, 392 irreducible k-points): 15 s on 4 vCPUs (AMD EPYC).", "Together these used 55 vCPU-minutes."]}}